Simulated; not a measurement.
{"subject": "Segregation of Sn to the Σ7 (321)[-111] symmetric tilt boundary of Rh (fcc)", "series": ["Guests at the Σ7 (321)[-111] symmetric tilt boundary of Rh (fcc), in which the guest changes", "Sn at the grain boundaries of Rh (fcc), in which the boundary changes", "Sn at the Σ7 (321)[-111] symmetric tilt boundary of fcc metals, in which the host changes"], "method": "Plane-wave PAW r²SCAN, at a cutoff of 450 eV, with no spin–orbit coupling, zero-point energy or entropy. The periodic cell has 144 sites and one guest for every 0.81 nm² of the boundary, 8.5 Å from its images. Its size is fixed, and its second boundary, whose atoms are held, is 12.4 Å away. The learned potential PET-MAD proposed forms at the boundary from 22 starts. r²SCAN relaxed 7 of those forms, mostly the likeliest to be lowest. The perfect crystal, in a cell of 108 sites, was searched likewise. The starts had the guest both on sites and in holes, and an atom that it replaces goes to the perfect crystal. A guest beside a vacancy wasn't tried, and a large one may lie lower there. Relaxations ran to 0.015 eV/Å, looser than the program's default, on 5 k-points with a Gaussian smearing of 0.25 eV. Each energy is a single point on 29 k-points, at a smearing of 0.15 eV, with a search for lower electronic states, extrapolated to no smearing. In those the program solves a few k-points and interpolates to the rest, which isn't its default, and the search's trials take a coarser mesh. The other cells' meshes are about as dense. The other methods are such single points on r²SCAN's lowest structures, scaled to their own volume of Rh: PBEsol (360 eV, lengths × 0.9943) and RPBE (360 eV, lengths × 1.0142). Neighbours are an element's atoms up to 1.25 times as far as its nearest. A segregation energy is a form's energy less that of the guest's lowest form in the perfect crystal, so a negative one means that the boundary binds it. Whether the guest would dissolve or precipitate isn't tested.", "known_errors": "In our tests on 14 cases in metals, twice the area moved the lowest segregation energy by 0.04 eV on average (6% of the mean size, and at most 0.20 eV), and the change in the work of separation by 0.05 eV on average (5% of the mean size, and at most 0.39 eV). Harder searches on other potentials found a form over 0.05 eV lower, in the bulk or at the boundary, in none of 40 random cases, and on the faces in 1 of 40.", "lab_check": "This sort missed its lab check, of segregation energies in metals. Differences between guests' enthalpies in one metal were off by 0.43 eV, or 139% of their measured size. The median of three of our higher-energy boundaries stood for a polycrystal. Ours is the lowest site's energy at 0 K, while a measurement is made hot, and averages over many sites.", "clean_boundary": {"method": "r²SCAN", "crystal": "fcc", "sigma": 7, "disorientation_deg": 38.21, "energy_J_m2": 1.349, "excess_volume_A": 0.25, "work_of_separation_J_m2": 4.01, "roomiest_hole_radius_A": 2.13, "roomiest_hole_radius_in_the_bulk_A": 1.9, "repeat_in_coincidence_cells": 1, "found_by": "A search of 1,778 trials on interatomic potentials, ranked by the learned PET-MAD, varied the grains' slide, the boundary's number of atoms and its repeat, at the crystal's composition. r²SCAN relaxed the lowest candidates, and this is the lowest of those that ended soundly, or the simplest that ties with it."}, "in_the_perfect_crystal": [{"form": "in place of Rh", "r²SCAN": {"site_without_the_guest": {"neighbours": "12 Rh at a mean 2.69 Å", "Voronoi_volume_A3": 13.7}, "guest_to_neighbours_A": {"Rh": [2.73, 2.73, 2.73, 2.73, 2.73, 2.73, 2.73, 2.73, 2.73, 2.73, 2.73, 2.73]}, "guest_Voronoi_volume_A3": 14.4, "largest_move_of_the_host_A": 0.04, "guest_Bader_charge_e": 0.91}}], "at_the_boundary": [{"form": "in place of Rh, 0.8 Å from the plane (the roomiest site)", "such_places_per_nm2": 7.4, "r²SCAN": {"site_without_the_guest": {"neighbours": "10 Rh at a mean 2.68 Å", "Voronoi_volume_A3": 14.9}, "guest_to_neighbours_A": {"Rh": [2.55, 2.59, 2.63, 2.68, 2.73, 2.74, 2.8, 2.88, 2.99, 3.02, 3.1]}, "guest_Voronoi_volume_A3": 16.0, "largest_move_of_the_host_A": 0.13, "guest_Bader_charge_e": 0.89, "segregation_energy_eV": -0.28}}, {"form": "in place of Rh, 1.9 Å from the plane", "such_places_per_nm2": 7.4, "r²SCAN": {"site_without_the_guest": {"neighbours": "12 Rh at a mean 2.74 Å", "Voronoi_volume_A3": 14.5}, "guest_to_neighbours_A": {"Rh": [2.66, 2.68, 2.69, 2.73, 2.74, 2.75, 2.77, 2.77, 2.8, 2.81, 2.93, 3.12]}, "guest_Voronoi_volume_A3": 15.4, "largest_move_of_the_host_A": 0.11, "guest_Bader_charge_e": 0.88, "segregation_energy_eV": -0.24}}, {"form": "in place of Rh, 0.5 Å from the plane", "such_places_per_nm2": 7.4, "r²SCAN": {"site_without_the_guest": {"neighbours": "9 Rh at a mean 2.58 Å", "Voronoi_volume_A3": 14.0}, "guest_to_neighbours_A": {"Rh": [2.55, 2.6, 2.61, 2.64, 2.64, 2.67, 2.68, 2.69, 2.77]}, "guest_Voronoi_volume_A3": 15.1, "largest_move_of_the_host_A": 0.12, "guest_Bader_charge_e": 0.83, "segregation_energy_eV": -0.18}}, {"form": "in place of Rh, 1.4 Å from the plane", "such_places_per_nm2": 7.4, "r²SCAN": {"site_without_the_guest": {"neighbours": "11 Rh at a mean 2.69 Å", "Voronoi_volume_A3": 14.5}, "guest_to_neighbours_A": {"Rh": [2.6, 2.65, 2.68, 2.7, 2.74, 2.77, 2.77, 2.81, 2.82, 2.82, 2.98]}, "guest_Voronoi_volume_A3": 15.6, "largest_move_of_the_host_A": 0.16, "guest_Bader_charge_e": 0.83, "segregation_energy_eV": -0.16}}, {"form": "in place of Rh, 3.4 Å from the plane", "such_places_per_nm2": 7.4, "r²SCAN": {"site_without_the_guest": {"neighbours": "12 Rh at a mean 2.70 Å", "Voronoi_volume_A3": 13.9}, "guest_to_neighbours_A": {"Rh": [2.72, 2.72, 2.72, 2.73, 2.73, 2.74, 2.74, 2.76, 2.77, 2.77, 2.78, 2.81]}, "guest_Voronoi_volume_A3": 14.7, "largest_move_of_the_host_A": 0.08, "guest_Bader_charge_e": 0.89, "segregation_energy_eV": -0.09}}, {"form": "in place of Rh, 2.4 Å from the plane", "such_places_per_nm2": 7.4, "r²SCAN": {"site_without_the_guest": {"neighbours": "11 Rh at a mean 2.67 Å", "Voronoi_volume_A3": 14.2}, "guest_to_neighbours_A": {"Rh": [2.66, 2.66, 2.67, 2.69, 2.72, 2.73, 2.74, 2.74, 2.78, 2.78, 2.8]}, "guest_Voronoi_volume_A3": 15.1, "largest_move_of_the_host_A": 0.09, "guest_Bader_charge_e": 0.89, "segregation_energy_eV": -0.08}}, {"form": "in place of Rh, 3.0 Å from the plane (the tightest site)", "such_places_per_nm2": 7.4, "r²SCAN": {"site_without_the_guest": {"neighbours": "12 Rh at a mean 2.67 Å", "Voronoi_volume_A3": 13.5}, "guest_to_neighbours_A": {"Rh": [2.66, 2.69, 2.7, 2.7, 2.71, 2.72, 2.72, 2.72, 2.74, 2.75, 2.76, 2.79]}, "guest_Voronoi_volume_A3": 14.2, "largest_move_of_the_host_A": 0.09, "guest_Bader_charge_e": 0.91, "segregation_energy_eV": 0.14}}], "lowest_form": {"segregation_energy_eV": {"r²SCAN": -0.28, "PBEsol": -0.36, "RPBE": -0.3}, "agreement": "The methods agree on the sign. In r²SCAN, PBEsol and RPBE the boundary binds the guest. They span 0.08 eV, or 22% of the largest."}, "cohesion": {"method": "The cell is parted at the weakest cut that was found for the clean boundary (others may be as weak) by 13 Å of vacuum, with a dipole correction, and relaxed. The change in the work of separation is the guest's energy on the faces less that in its lowest form at the boundary (Rice and Wang's measure), so a positive one strengthens it and a negative one embrittles it. This is ideal brittle parting, with no plasticity, and it matters only as far as the guest gathers there. r²SCAN relaxed 3 of the potential's forms on the faces.", "lab_check": "This sort passed its lab check, of the sign of a guest's effect on cohesion in metals. Most of those measurements are loose, and the size of the change is unchecked.", "doubts": ["Some of these results are doubtful; see the notes after them."], "with_the_guest_in_its_lowest_form_on_or_just_under_either_face": {"form": "in place of Rh, 0.2 Å beyond the outermost plane of a face", "r²SCAN": {"site_without_the_guest": {"neighbours": "6 Rh at a mean 2.62 Å"}, "guest_to_neighbours_A": {"Rh": [2.73, 2.74, 2.75, 2.76, 2.76, 2.76]}, "largest_move_of_the_host_A": 0.05, "guest_Bader_charge_e": 0.53, "change_in_work_function_eV": 0.02, "segregation_energy_eV": -1.84}, "change_in_work_of_separation_eV_per_guest": {"r²SCAN": -1.56, "PBEsol": -1.69, "RPBE": -1.4}, "at_this_coverage": {"r²SCAN": {"J_m2": -0.31, "percent_of_the_clean_work": -7.7}}, "agreement": "The methods agree on the sign. In r²SCAN, PBEsol and RPBE it lowers the work of separation of the boundary. They span 0.29 eV, or 17% of the largest."}, "with_the_guest_left_where_that_cut_finds_it": {"form": "in place of Rh, in the outermost plane of a face", "r²SCAN": {"site_without_the_guest": {"neighbours": "8 Rh at a mean 2.65 Å"}, "guest_off_that_site_A": 0.32, "guest_to_neighbours_A": {"Rh": [2.68, 2.7, 2.78, 2.79, 2.82, 2.83, 2.86, 2.88]}, "largest_move_of_the_host_A": 0.09, "guest_Bader_charge_e": 0.61, "change_in_work_function_eV": -0.05, "segregation_energy_eV": -1.54}, "change_in_work_of_separation_eV_per_guest": {"r²SCAN": -1.25, "PBEsol": -1.34, "RPBE": -1.13}, "at_this_coverage": {"r²SCAN": {"J_m2": -0.25, "percent_of_the_clean_work": -6.2}}, "agreement": "The methods agree on the sign. In r²SCAN, PBEsol and RPBE it lowers the work of this parting, which isn't the easiest. They span 0.21 eV, or 16% of the largest."}, "notes_on_the_results": {"doubts": ["In r²SCAN, on the faces, the cell without the guest is magnetic, which may be an artefact."]}}, "structure": {"about": "The lowest form at the boundary, relaxed in r²SCAN, in Å, from the guest outwards. The boundary is normal to z.", "cell": [[8.777, -4.105, 0.0], [2.194, 8.21, 0.0], [0.0, 0.0, 24.875]], "atoms": "Sn 0.00 0.00 0.00; Rh 1.44 1.67 1.28; Rh 0.29 -2.56 0.24; Rh -1.99 1.70 0.22; Rh -2.05 -0.10 -1.72; Rh 0.20 -1.59 -2.21; Rh -0.89 -1.31 2.24; Rh 2.43 -1.23 -0.63; Rh 0.21 1.08 -2.66; Rh 0.21 2.92 -0.61; Rh 2.43 1.36 -1.17; Rh -0.86 1.35 2.66; Rh 1.30 -0.12 3.19; Rh -1.96 -2.73 -1.14; Rh -3.18 0.02 1.63; Rh 3.41 0.02 1.63; Rh -1.99 2.55 -2.20; Rh 2.38 -0.41 -3.18; Rh 1.34 -2.75 2.67; Rh -3.01 -2.46 1.30; Rh -4.17 -1.23 -0.62; Rh -1.00 -4.07 1.68; Rh 3.59 -2.47 1.29; Rh -4.18 1.36 -1.16; Rh 0.19 -4.23 -1.69; Rh -2.00 -1.86 -3.69; Rh -2.10 4.18 -0.12; Rh 1.31 2.52 3.73; Rh 2.32 -4.08 -0.12; Rh 2.39 -3.04 -2.67; Rh -3.07 2.88 2.17; Rh -2.00 0.78 -4.23; Rh 0.19 -0.68 -4.71; Rh -0.89 -0.41 4.71; Rh 4.58 -0.11 -1.68; Rh 0.20 3.71 -3.19; Rh 2.39 2.23 -3.70; Rh 4.66 1.65 0.23; Rh 3.54 2.90 2.15; Rh -3.08 -1.58 3.73; Rh -0.90 3.98 3.21; Rh -3.07 1.06 4.18; Rh -0.89 -3.07 4.23; Rh -4.21 -0.41 -3.20; Rh 3.51 -1.57 3.72; Rh 0.19 -3.34 -4.23; Rh 3.51 1.06 4.18; Rh 0.20 1.96 -5.21; Rh 1.30 -1.87 5.22; Rh -0.89 2.22 5.21; Rh 1.30 0.76 5.74; Rh -4.19 2.24 -3.70; Rh 2.39 -2.15 -5.20; Rh -1.98 5.18 -2.67; Rh -2.00 3.42 -4.72; Rh 2.38 0.47 -5.74; Rh 4.58 0.77 -4.22; Rh 3.51 -4.23 3.20; Rh 2.41 -5.67 -2.20; Rh -1.99 -1.00 -6.22; Rh 1.31 -4.51 4.71; Rh -3.09 3.70 4.71; Rh -3.06 5.46 2.66; Rh -3.09 -0.69 6.24; Rh -4.19 -2.16 -5.21; Rh -2.00 -3.64 -5.74; Rh -0.89 -2.16 6.73; Rh -4.20 0.47 -5.74; Rh 2.39 -4.79 -4.72; Rh 0.20 -2.46 -6.72; Rh 3.49 -0.69 6.24; Rh -2.00 1.65 -6.73; Rh 1.30 3.41 6.25; Rh 0.20 0.18 -7.24; Rh -0.90 0.46 7.26; Rh 2.39 3.11 -6.22; Rh 3.49 -3.34 5.74; Rh -0.90 4.87 5.75; Rh -3.08 1.94 6.72; Rh -5.28 -1.88 5.21; Rh 4.59 -1.00 -6.22; Rh 3.50 1.94 6.72; Rh 1.30 -1.01 7.74; Rh 2.39 -1.28 -7.75; Rh 1.30 -3.64 7.26; Rh 0.19 2.82 -7.75; Rh 4.59 1.64 -6.72; Rh -0.89 3.09 7.74; Rh 1.30 1.64 8.24; Rh 2.39 -3.92 -7.25; Rh -2.00 4.29 -7.25; Rh 2.38 1.35 -8.27; Rh -4.19 -1.28 -7.75; Rh -2.01 -2.75 -8.28; Rh -2.01 -0.12 -8.74; Rh -3.09 4.57 7.26; Rh -3.09 -2.47 8.24; Rh 3.50 -2.47 8.24; Rh -3.09 0.18 8.76; Rh -4.20 1.35 -8.28; Rh 0.20 -1.56 -9.26; Rh -0.90 -1.29 9.27; Rh 3.49 0.18 8.76; Rh -0.89 -3.93 8.76; Rh 0.19 -4.23 -8.74; Rh -1.99 2.54 -9.26; Rh 0.16 1.05 -9.78; Rh 4.58 -0.12 -8.74; Rh 3.50 -5.11 7.74; Rh -0.91 1.35 9.80; Rh -3.09 2.82 9.27; Rh 1.29 -2.76 9.80; Rh 3.49 2.82 9.27; Rh 1.29 -0.13 10.26; Rh 2.36 -3.05 -9.78; Rh 2.38 -0.47 -10.30; Rh 0.19 3.63 -10.30; Rh -0.91 3.98 10.26; Rh 2.40 -5.67 -9.26; Rh -1.89 -1.72 -10.83; Rh -4.20 -0.47 -10.30; Rh 1.30 2.54 10.78; Rh -2.03 5.16 -9.78; Rh -3.09 -1.57 10.78; Rh 2.50 2.39 -10.83; Rh -2.07 0.77 -11.15; Rh 3.49 -1.57 10.78; Rh 3.48 -4.23 10.25; Rh -3.10 5.45 9.79; Rh 0.12 -3.33 -11.15; Rh -0.93 -3.05 11.29; Rh -3.13 1.05 11.29; Rh -4.08 2.39 -10.83; Rh 3.46 1.05 11.29; Rh -0.91 -0.47 11.82; Rh 4.51 0.77 -11.15; Rh 1.22 0.77 -12.20; Rh 1.40 -1.72 12.35; Rh -0.79 2.39 12.35; Rh 1.29 -4.58 11.82; Rh -3.10 3.63 11.82; Rh 3.41 -3.33 -12.20; Rh -0.98 4.88 -12.20; Rh -5.18 -1.72 12.35"}, "run_times": ["relaxations with the learned potential PET-MAD, which propose the guest's sites, 3 runs (108 to 144 atoms): 104 to 204 s each on 16 vCPUs (AMD EPYC).", "r²SCAN relaxation, 13 runs (108 to 144 atoms): 100 to 893 s each on 8 vCPUs (AMD EPYC, AMD EPYC 9755, Intel Xeon).", "r²SCAN single point, with a search for lower electronic states, in the DFT code, 4 runs (108 to 144 atoms): 31 to 125 s each on one H200.", "PBEsol stresses of the perfect crystal, for its lattice, in the DFT code (1 atoms): 6 s on 16 vCPUs (AMD EPYC).", "PBEsol single point, with a search for lower electronic states, in the DFT code, 2 runs (108 atoms): 144 to 252 s each on 8 vCPUs (AMD EPYC).", "RPBE stresses of the perfect crystal, for its lattice, in the DFT code (1 atoms): 5 s on 16 vCPUs (AMD EPYC).", "RPBE single point, with a search for lower electronic states, in the DFT code, 2 runs (108 atoms): 247 to 410 s each on 8 vCPUs (AMD EPYC).", "r²SCAN single point, with a search for lower electronic states, in the DFT code, 8 runs (144 atoms): 1,033 to 1,592 s each on 16 vCPUs (AMD EPYC, Intel Xeon, Intel Xeon 6975P-C).", "PBEsol single point, with a search for lower electronic states, in the DFT code (144 atoms): 544 s on 16 vCPUs (Intel Xeon 6975P-C).", "PBEsol single point, with a search for lower electronic states, in the DFT code, 2 runs (144 atoms): 23 to 34 s each on one H200.", "RPBE single point, with a search for lower electronic states, in the DFT code (144 atoms): 690 s on 16 vCPUs (Intel Xeon 6975P-C).", "RPBE single point, with a search for lower electronic states, in the DFT code, 2 runs (144 atoms): 36 to 40 s each on one H200.", "r²SCAN relaxation, 5 runs (144 to 145 atoms): 783 to 1,046 s each on 16 vCPUs (AMD EPYC, Intel Xeon).", "r²SCAN relaxation (144 atoms): 22 s on one H200.", "r²SCAN single point, with a search for lower electronic states, in the DFT code, 6 runs (144 to 145 atoms): 126 to 166 s each on one H100.", "r²SCAN relaxation, 3 runs (144 to 145 atoms): 23 to 26 s each on one H100.", "PBEsol single point, with a search for lower electronic states, in the DFT code, 2 runs (144 atoms): 39 to 40 s each on one H100.", "RPBE single point, with a search for lower electronic states, in the DFT code, 2 runs (144 atoms): 44 to 46 s each on one H100."]}